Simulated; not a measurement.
{"title": "Ordered monolayers of R–SH (R = ethyl) on bare GaN(10-10)", "method": "Plane-wave PAW DFT in VASP 6.6.1, at 0 K with no vibrations. rev-vdW-DF2 relaxed the structures, and r²SCAN+rVV10, optB88-vdW and BEEF-vdW are single points on those. The three vdW-DFs use VASP's recommended PAW datasets at 500 eV, and r²SCAN+rVV10 harder ones at 600 eV. The single points have real-space projectors, a dipole correction and on a metal a finer mesh of k-points than the relaxations. Smearing is Gaussian, of 0.15 eV on a metal and otherwise 0.03, and energies are extrapolated to none. At each density, rigid molecules with extended chains were packed from random starts, the learned potential PET-MAD-S with D3 relaxed and varied the best of those, and DFT relaxed the lowest few. The free molecule is the lowest of up to four conformers, with its chain extended. A second search on the potential began from the lowest arrangements of the heads and their protons that it had found with ethyl tails. Where a layer seemed to lie too high it had a further start, which was built from a like layer with another tail or on a like face, or came from a longer search on the potential.", "known_errors": "This kind of calculation missed our marks against measured monolayers, each of which was compared at its measured density, or else at the one with the lowest energy per molecule. For 33 layers the change of work function was off by 0.5 to 0.6 eV (69 to 87%, by the functional), mostly too negative, which is about as poor as guessing one value. Only 8 of those were measured from a clean face, and there rev-vdW-DF2 was off by 0.4 eV (56%). The tilts of 22 were off by 23° (109%), mostly too large. The thicknesses of 13 were off by 18%, and the densities of 18 by 19%, both mostly too small. The energies are unchecked. A second, harder search of 55 random layers found a packing over 0.1 eV lower for 3 of them, by up to 0.3 eV (16%). It moved their changes of work function, which depend strongly on the packing, by about 0.14 eV (12%) on average, and by up to 1.6 eV. Finer k-points moved 16 layers' energies by at most 0.02 eV (0.3% on average). The layer is a perfect crystal with at most three molecules in its cell, on a flat face. So small a cell can space the heads unevenly, which overstates a layer's crowding. A real layer has disordered chains, domains and pinholes, and may rebuild the face, as thiolates do on Cu, Ag and Au by binding adatoms. The search started from the stated form of the head, with acidic protons free to move, so another form may be lower. No barrier to forming the layer, or to its falling apart, was calculated. The energies leave out the entropy that a gas loses on binding, and any solvent, so they don't by themselves say which density forms. ", "face": {"name": "bare GaN(10-10)", "made": "The slab was cut from the bulk crystal, with 4 bilayers and a bare, relaxed back. The lowest 2 are held. It keeps the lattice constants of r²SCAN+rVV10, and was relaxed again in each layer's own cell."}, "molecule": {"formula": "C₂H₆S", "smiles": "SCC", "R": "ethyl"}, "equation": "R–SH → RS* + H*", "notation": "* marks what is on the face, and a negative energy is downhill from the clean face and the gas. The H* is on one of the face's anions. A tilt is from the face's normal, and the thickness runs from the clean face's highest atom to each molecule's highest, both other than H, and is averaged over the cell's molecules. The change of work function is that of the vacuum level over the face, against that under the slab. It leaves out band bending.", "layers": [{"molecules_per_nm²": 4.06, "area_per_molecule_Å²": 24.7, "molecules_in_the_cell": 2, "k_points": "2×3", "energy_of_the_equation_per_molecule_eV": {"rev-vdW-DF2": -2.8, "r²SCAN+rVV10": -3.01, "optB88-vdW": -2.94, "BEEF-vdW": -2.53}, "energy_per_area_in_rev-vdW-DF2_eV_per_nm²": -11.3, "change_of_work_function_eV": {"rev-vdW-DF2": -0.91, "r²SCAN+rVV10": -0.85, "optB88-vdW": -0.9, "BEEF-vdW": -0.78}, "thickness_Å": 3.5, "each_molecule's_bonds_to_the_face_Å": ["S–Ga 2.40, S–Ga 2.60", "S–Ga 2.27"], "packings_relaxed_with_the_potential": 340, "DFT's_other_packings_above_it_eV_per_molecule": [0.02, 0.02]}, {"molecules_per_nm²": 3.04, "area_per_molecule_Å²": 32.9, "molecules_in_the_cell": 1, "k_points": "3×3", "energy_of_the_equation_per_molecule_eV": {"rev-vdW-DF2": -2.83, "r²SCAN+rVV10": -3.06, "optB88-vdW": -2.96, "BEEF-vdW": -2.57}, "energy_per_area_in_rev-vdW-DF2_eV_per_nm²": -8.6, "change_of_work_function_eV": {"rev-vdW-DF2": -0.34, "r²SCAN+rVV10": -0.27, "optB88-vdW": -0.32, "BEEF-vdW": -0.21}, "thickness_Å": 2.9, "each_molecule's_bonds_to_the_face_Å": ["S–Ga 2.25"], "packings_relaxed_with_the_potential": 160, "DFT's_other_packings_above_it_eV_per_molecule": [0.03, 0.1]}, {"molecules_per_nm²": 2.43, "area_per_molecule_Å²": 41.1, "molecules_in_the_cell": 2, "k_points": "2×2", "energy_of_the_equation_per_molecule_eV": {"rev-vdW-DF2": -2.81, "r²SCAN+rVV10": -3.04, "optB88-vdW": -2.93, "BEEF-vdW": -2.55}, "energy_per_area_in_rev-vdW-DF2_eV_per_nm²": -6.8, "change_of_work_function_eV": {"rev-vdW-DF2": -0.76, "r²SCAN+rVV10": -0.72, "optB88-vdW": -0.75, "BEEF-vdW": -0.66}, "thickness_Å": 3.3, "each_molecule's_bonds_to_the_face_Å": ["S–Ga 2.26", "S–Ga 2.42, S–Ga 2.55"], "packings_relaxed_with_the_potential": 336, "DFT's_other_packings_above_it_eV_per_molecule": [0.01, 0.03, 0.09]}], "between_the_densities": {"molecules_per_nm²_with_the_lowest_energy_per_molecule": {"rev-vdW-DF2": 3.04, "r²SCAN+rVV10": 3.04, "optB88-vdW": 3.04, "BEEF-vdW": 3.04}, "one_density_is_within_0.05_eV_of_the_lowest_in_every_method": true, "energy_of_each_added_molecule_eV": {"from 2.43 to 3.04 per nm²": {"rev-vdW-DF2": -2.9, "r²SCAN+rVV10": -3.2, "optB88-vdW": -3.1, "BEEF-vdW": -2.6}, "from 3.04 to 4.06 per nm²": {"rev-vdW-DF2": -2.7, "r²SCAN+rVV10": -2.9, "optB88-vdW": -2.9, "BEEF-vdW": -2.4}}, "note": "An added molecule's energy is a small difference between two layers, which magnifies their errors several times."}, "structure_of_one_layer": {"molecules_per_nm²": 4.06, "cell_Å": [[8.376, 4.547, 0.0], [-2.469, 4.547, 0.0], [0.0, 0.0, 30.0]], "atoms_Å": ["Ga 4.11 2.42 1.25 held", "N 3.26 3.99 1.00 held", "Ga 4.36 5.29 1.80 held", "N 3.43 7.00 1.88 held", "Ga 5.57 3.05 3.78 held", "N 4.65 4.75 3.73 held", "Ga 5.75 6.06 4.62 held", "N 4.81 7.78 4.65 held", "Ga 4.50 8.34 6.52", "N 6.04 5.51 6.53", "Ga -1.23 2.28 7.45", "N -2.17 4.00 7.45", "Ga -2.49 4.56 9.28", "N -0.91 1.74 9.35", "Ga 0.24 3.08 10.19", "N -0.77 4.74 10.16", "Ga 6.90 3.93 1.25 held", "N 6.05 5.51 1.00 held", "Ga -1.23 2.26 1.80 held", "N -2.16 3.97 1.88 held", "Ga -0.01 0.02 3.78 held", "N -0.94 1.72 3.73 held", "Ga 0.16 3.03 4.62 held", "N -0.77 4.75 4.65 held", "Ga -1.08 5.31 6.50", "N 0.44 2.47 6.48", "Ga 1.56 3.79 7.35", "N 0.62 5.50 7.40", "Ga 0.38 6.09 9.26", "N 1.86 3.21 9.14", "Ga 2.82 4.57 10.16", "N 2.00 6.25 10.22", "Ga 1.32 0.90 1.25 held", "N 0.46 2.48 1.00 held", "Ga 1.56 3.78 1.80 held", "N 0.64 5.49 1.88 held", "Ga 2.78 1.54 3.78 held", "N 1.86 3.24 3.73 held", "Ga 2.95 4.55 4.62 held", "N 2.02 6.26 4.65 held", "Ga 1.73 6.83 6.51", "N 3.28 4.01 6.48", "Ga 4.34 5.31 7.48", "N 3.42 7.03 7.46", "Ga 3.05 7.54 9.35", "N 4.63 4.74 9.38", "Ga 5.76 6.05 10.30", "N 4.82 7.75 10.17", "S 1.67 3.29 12.10", "C 0.98 4.62 13.16", "C -0.32 4.23 13.86", "H 1.77 4.83 13.89", "H 0.87 5.52 12.53", "H -1.12 4.00 13.15", "H -0.66 5.07 14.49", "H -0.18 3.34 14.50", "S 6.44 5.62 12.42", "C 4.93 5.04 13.31", "C 4.94 3.53 13.53", "H 4.91 5.58 14.27", "H 4.03 5.36 12.75", "H 4.90 2.98 12.58", "H 4.07 3.22 14.14", "H 5.86 3.23 14.07", "H 4.66 8.12 11.13", "H -0.91 5.06 11.13"]}, "run_times": ["rev-vdW-DF2 relaxation of a molecule in VASP, with the learned potential PET-MAD-S choosing the steps, 2 runs (9 atoms): 448 to 535 s each on 8 vCPUs (AMD EPYC, Intel Xeon).", "single points of a molecule in VASP, in rev-vdW-DF2, optB88-vdW, BEEF-vdW (9 atoms): 409 s on 8 vCPUs (AMD EPYC).", "single points of a molecule in VASP, in r²SCAN+rVV10 (9 atoms): 461 s on 8 vCPUs (AMD EPYC).", "search over packings with the learned potential PET-MAD-S and D3, 11 runs (66 to 98 atoms): 237 to 763 s each on 32 vCPUs (AMD EPYC, Intel Xeon).", "rev-vdW-DF2 relaxation in VASP, with the learned potential PET-MAD-S choosing the steps, 10 runs (66 to 98 atoms): 240 to 1,478 s each on 32 vCPUs (AMD EPYC, Intel Xeon).", "rev-vdW-DF2 relaxation in VASP, with the learned potential PET-MAD-S choosing the steps, 9 runs (32 to 48 atoms): 207 to 725 s each on 16 vCPUs (AMD EPYC, Intel Xeon).", "single points in VASP, in rev-vdW-DF2, optB88-vdW, BEEF-vdW, 3 runs (66 to 98 atoms): 278 to 1,343 s each on 32 vCPUs (AMD EPYC, Intel Xeon).", "single points in VASP, in r²SCAN+rVV10, 6 runs (32 to 98 atoms): 768 to 3,659 s each on 32 vCPUs (AMD EPYC, Intel Xeon).", "single points in VASP, in rev-vdW-DF2, with spin, 2 runs (66 to 98 atoms): 436 to 831 s each on 32 vCPUs (AMD EPYC).", "single points in VASP, in rev-vdW-DF2, optB88-vdW, BEEF-vdW, 3 runs (32 to 48 atoms): 540 to 894 s each on 16 vCPUs (AMD EPYC, Intel Xeon).", "search over packings with the learned potential PET-MAD-S and D3, 5 runs (41 atoms): 173 to 287 s each on 16 vCPUs (AMD EPYC, Intel Xeon).", "single points in VASP, in rev-vdW-DF2, with spin (41 atoms): 464 s on 16 vCPUs (AMD EPYC)."]}